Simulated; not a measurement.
{"series": "Adsorption of the methylsilanes on amorphous HfO₂ with 6.7 OH per nm²", "what_changes": "the number of methyl groups", "about": "These values are gathered from the members' own records, and the series may have further members that aren't given here. A pair of members is compared in the methods that have both. The methods disagree on it if two put it in opposite orders, each by more than any stated margin, and it's otherwise too close to tell if one is within that margin. Signs are counted likewise. A percentage is null where the mean size is within the margin. Agreement between methods doesn't show that they're right.", "quantities": [{"quantity": "adsorption energy, in eV", "methods_and_checks": ["Plane-wave PAW DFT, with one adsorbate in a periodic slab's cell. A learned potential proposed the poses, r²SCAN+rVV10 relaxed the best, and the other functionals took its lowest structure, which they relaxed again on metals and left as it was elsewhere, so another form may be lower in them. Each value is for the lowest structure found in which the adsorbate stays whole, counted from the clean slab and the free adsorbate, and is negative for binding. A member that reacted in every start, or in effect in its lowest structure, is missing. Reactions weren't searched for and no barrier was calculated, so a member with no remark on a lower product may be only metastable too. Members can also differ in their cell, as each one's coverage shows, and unlike surfaces in their slab's thickness and in how fully they're ended."], "members": [{"member": "SiH4", "note": "0.8 per nm²; H partly bonded to the surface's Hf at 2.63 Å, reaching below the outermost atoms; its class is unchecked against measurements", "r²SCAN+rVV10": -0.4, "rev-vdW-DF2": -0.33, "RPBE-D3": -0.39, "HSE06-D3": -0.51, "ωB97M-V": -0.45}, {"member": "SiHMe3", "note": "0.8 per nm²; H bonded to the surface's Hf at 2.23 Å; its class is unchecked against measurements", "r²SCAN+rVV10": -0.75, "rev-vdW-DF2": -0.61, "RPBE-D3": -0.71, "HSE06-D3": -0.91, "ωB97M-V": -0.8}, {"member": "SiMe4", "note": "0.8 per nm²; no bond to the surface, reaching below the outermost atoms; its class is unchecked against measurements", "r²SCAN+rVV10": -0.66, "rev-vdW-DF2": -0.54, "RPBE-D3": -0.75, "HSE06-D3": -0.85, "ωB97M-V": -0.72}], "agreement": {"margin": 0.05, "all methods": {"on_each_member's_sign": {"agree": 3, "disagree": 0}, "on_each_pair's_order": {"agree": 2, "disagree": 0, "too_close_to_tell": 1}}, "rev-vdW-DF2 against r²SCAN+rVV10": {"on_each_member's_sign": {"agree": 3, "disagree": 0}, "on_each_pair's_order": {"agree": 3, "disagree": 0}, "mean_difference": 0.11, "mean_absolute_difference_as_percent_of_the_mean_size": 18.2, "mean_absolute_difference_in_changes_between_members_as_percent_of_their_mean_size": 20.0}, "RPBE-D3 against r²SCAN+rVV10": {"on_each_member's_sign": {"agree": 3, "disagree": 0}, "on_each_pair's_order": {"agree": 2, "disagree": 0, "too_close_to_tell": 1}, "mean_difference": -0.0133, "mean_absolute_difference_as_percent_of_the_mean_size": 7.7, "mean_absolute_difference_in_changes_between_members_as_percent_of_their_mean_size": 37.1}, "HSE06-D3 against r²SCAN+rVV10": {"on_each_member's_sign": {"agree": 3, "disagree": 0}, "on_each_pair's_order": {"agree": 3, "disagree": 0}, "mean_difference": -0.153, "mean_absolute_difference_as_percent_of_the_mean_size": 25.4, "mean_absolute_difference_in_changes_between_members_as_percent_of_their_mean_size": 22.9}, "ωB97M-V against r²SCAN+rVV10": {"on_each_member's_sign": {"agree": 3, "disagree": 0}, "on_each_pair's_order": {"agree": 3, "disagree": 0}, "mean_difference": -0.0533, "mean_absolute_difference_as_percent_of_the_mean_size": 8.8, "mean_absolute_difference_in_changes_between_members_as_percent_of_their_mean_size": 2.9}}}]}